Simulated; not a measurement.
{"formula": "TiMn6Si6", "space_group": "P6/mmm", "property": "altermagnetism and spin splitting", "method": {"name": "r²SCAN", "program": "dft", "known_error": "Its classing of a given order agreed with a second analysis for all 137 antiferromagnets in our tests, so it is as sure as the calculated order and structure."}, "notes": ["The remaining notes are on the crystal's structure and ground state.", "r²SCAN can give a metal moments that are too large, or that the real one lacks, and can choose the wrong order."], "structure": {"cell": {"a": 4.93, "c": 7.817}, "sites": [["Ti", "1a", 0, 0, 0], ["Mn", "6i", 0.5, 0, 0.249], ["Si", "2c", "1/3", "2/3", 0], ["Si", "2d", "1/3", "2/3", 0.5], ["Si", "2e", 0, 0, 0.3395]], "relaxed_in": "r²SCAN", "starting_structure": "a guess, made by putting other elements into a structure that a learned potential had relaxed, and scaling its cell"}, "values": {"is_altermagnet": false, "largest_spin_moment_within_a_sphere_μB": 2.19}, "ground_state": {"method": "r²SCAN", "program": "dft", "energy_above_hull_meV_per_atom": 36, "magnetic_order": "antiferromagnetic"}, "notes_on_the_results": {"notes": ["In the calculated order, spins are parallel out to 2.47 Å, and opposed in all of the Mn–Mn pairs at 3.89 Å and in none at 3.92 Å. The real crystal's pattern can be another.", "It isn't an altermagnet, since a translation takes one spin's atoms to the other's, which makes the two spins' bands the same at every k-point. None of the orders that were searched is one."]}}